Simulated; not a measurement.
{"material": "P4₁2₁2 SiO₂(001) on P4₂/nmc ZrO₂(001)", "family": "junctions of semiconductors and insulators", "design": {"substrate": "ZrO2 P4_2/nmc", "film": "SiO2 P4_12_12", "fit": 1}, "method": "One abrupt interface between two stoichiometric slabs in vacuum, at 0 K, with the film strained to the substrate. Indices are on the axes of each space group's standard setting. Each crystal was relaxed beforehand in r²SCAN+rVV10 in VASP. The learned potential PET-MAD ranked its faces and endings, and with D3 chose the arrangement, and but for magnetic metals and some other magnets set the film's thinning and inner displacements and each slab's far face, which DFT holds as they are. r²SCAN+rVV10 in our DFT code (PAW, 480 eV, dipole correction) relaxed up to 6 Å on each side of the interface, and the same atoms of each slab alone, for up to three pairs of endings. The values are those of the pair with the highest work of separation less the cost of its two cuts, which is the potential's less what the bare slabs gain in DFT. Band edges are those of the unstrained bulk crystals in HSE06, plus any spin–orbit shift from r²SCAN in VASP, lined up by the atoms' potentials in each slab's middle, and followed to the interface along any field there.", "check_against_measurements": {"summary": "The valence offsets were compared with published measurements on 103 pairs, whatever face was measured, and the conduction offsets on 40, many of them derived from measured gaps. They were 0.91 and 0.93 eV off (root mean square). Half of the valence offsets were within 0.38 eV, but 19 missed by over 1 eV, and the worst by 3.9 eV. Sorted afterwards, those with a face that is said to be made neutral by a partly filled plane, or with a warning of a field, did no better than predicting no change, and those with a gap of over 6 eV were about 1.2 eV off. The work and the dipole are unchecked. About a fifth of the library was added after this comparison: most of its magnets, ordered alloys and semimetals, every crystal of over 24 atoms, and those with Pr, Nd or a noble gas.", "properties": {"valence offset": {"bar": "missed, with a mean error in a change of 0.92 eV, against a bar of 0.35 and 1.76 for predicting no change", "least_change_taken_as_resolved": "0.95 eV"}, "conduction offset": {"bar": "missed, with a mean error in a change of 0.70 eV, against a bar of 0.35 and 1.42 for predicting no change", "least_change_taken_as_resolved": "0.95 eV"}}}, "warnings": ["Nothing tests how far the two crystals would react in time, or whether this interface could be grown. Other faces, endings or oxygen contents can give very different values."], "substrate": {"formula": "ZrO2", "space_group": "P4_2/nmc", "lattice_lengths_A": [3.596, 3.596, 5.201], "face": "(001)", "cells_in_the_ending": 1, "outer_planes_before_relaxing": "O, Zr at 1.0 Å, O at 2.1 Å, O at 2.6 Å", "on_the_relaxed_bare_face": "each element's outermost atom lies at a depth of 0.0 Å for O and 0.9 Å for Zr", "hse06_gap_eV": 5.69, "r2scan_rvv10_gap_without_spin_orbit_coupling_eV": 4.58, "spin_orbit_coupling_included": true, "bare_ionisation_energy_eV": 8.9, "bare_electron_affinity_eV": 3.21}, "film": {"formula": "SiO2", "space_group": "P4_12_12", "lattice_lengths_A": [4.954, 4.954, 6.855], "face": "(001)", "cells_in_the_ending": 1, "outer_planes_before_relaxing": "O, Si at 1.3 Å, O at 1.7 Å, O at 2.5 Å", "on_the_relaxed_bare_face": "each element's outermost atom lies at a depth of 0.0 Å for O and 0.7 Å for Si", "note": "The lattice lengths are the unstrained crystal's, and the bare levels the strained film's.", "hse06_gap_eV": 7.56, "r2scan_rvv10_gap_without_spin_orbit_coupling_eV": 6.27, "spin_orbit_coupling_included": false, "bare_ionisation_energy_eV": 10.85, "bare_electron_affinity_eV": 3.29}, "fit": "1 cell of SiO₂(001) on 2 of ZrO₂(001), with [010] along [110], in 25.9 Å² and 75 atoms; the film is strained by +2.7% and +2.7% in the plane and −1.0% along its normal", "values": {"valence_offset_eV": -0.54, "conduction_offset_eV": 1.33, "work_of_separation_J_per_m2": 2.95, "shortest_distance_across_A": 1.64, "interface_dipole_eV": 1.42, "alignment": "straddling (type I), with the lower conduction edge in ZrO₂ and the higher valence edge in ZrO₂"}, "standard_errors": {"work_of_separation_J_per_m2": 0.03, "valence_offset_eV": 0.02, "conduction_offset_eV": 0.02, "interface_dipole_eV": 0.09}, "definitions": {"valence_offset_eV": "The film's valence edge less the substrate's.", "conduction_offset_eV": "The film's conduction edge less the substrate's.", "work_of_separation_J_per_m2": "The energy to part the interface into two relaxed slabs, with the film still strained.", "shortest_distance_across_A": "The shortest distance between an atom of the substrate and one of the film.", "interface_dipole_eV": "How far joining raises the film's levels against the substrate's, from where a common vacuum level puts them.", "standard_errors": "Rough allowances for tied endings, a field in a slab, charge in r²SCAN's bands or a semimetal's gap on the k-mesh. They aren't statistical, and leave out the method's own error."}, "search": ["the learned potential PET-MAD, with D3's dispersion, relaxed 32 placings of 2 pairs of endings, and has a work of separation of 2.93 J/m² for this one", "ZrO₂ ends, before relaxing and in one cell of its face, in O, Zr at 1.0 Å, O at 2.1 Å, O at 2.6 Å", "SiO₂ ends, before relaxing and in one cell of its face, in O, Si at 1.3 Å, O at 1.7 Å, O at 2.5 Å", "SiO₂ is chiral, and the search may have laid it in either hand"], "other_endings": ["in the same DFT with SiO₂ ending in O, Si at 0.4 Å, O at 0.9 Å, O at 1.7 Å, which ranks 0.01 J/m² behind: valence offset −0.58 eV, conduction offset +1.28 eV, dipole +1.24 eV and work of separation 2.89 J/m², with a bare ionisation energy of 10.72 eV for SiO₂ and Si–O nearest across (its joined cell's furthest atom, of O, moved 0.68 Å)", "another pair of endings ties with the first, in this ranking or in the potential's alone, so its values could have come first"], "bonding": "shortest distance across 1.64 Å (Si–O, the film's atom first); contacts within 1.17 times their covalent radii and 0.7 Å of both atoms' shortest: Si–O 3.9 per nm² at 1.64 Å, O–Zr 7.7 per nm² at 2.19–2.30 Å", "structure": {"cell_A": [[3.596, 3.596, 0.0], [-3.596, 3.596, 0.0], [0.0, 0.0, 50.4]], "symbols": "O Zr O O Zr O O Zr O O Zr O O Zr O O Zr O O Zr O O Zr O O Zr O O Zr O O Zr O O Zr O O Zr O O Zr O O Si O O Si O O Si O O Si O O Si O O Si O O Si O O Si O O Si O O Si O O Si O", "substrate_atoms": 42, "positions_from_the_learned_potential_A": [[-1.82, 3.6, 6.89], [1.78, 1.8, 7.84], [-0.02, 1.81, 8.78], [-1.81, 3.6, 9.51], [3.58, 3.6, 10.48], [-0.01, 1.8, 11.49], [-1.8, 3.6, 12.09], [1.8, 1.8, 13.1], [-0.0, 1.8, 14.14], [-1.8, 3.6, 14.66], [0.0, 0.0, 15.7], [-0.0, 1.8, 16.74], [-1.8, 3.6, 17.26], [1.8, 1.8, 18.3], [0.01, 1.69, 19.29], [-1.72, 3.61, 19.83], [-3.55, 3.63, 20.8], [-0.2, 1.79, 21.9], [-1.99, 3.59, 22.39], [1.49, 1.73, 23.48], [-0.2, 1.55, 24.48], [1.78, 3.6, 6.89], [1.78, 5.4, 7.84], [-0.02, 5.4, 8.78], [1.78, 3.6, 9.51], [-0.02, 3.6, 10.48], [-0.01, 5.4, 11.49], [1.8, 3.6, 12.09], [1.8, 5.39, 13.1], [-0.0, 5.39, 14.14], [1.8, 3.6, 14.66], [-0.0, 3.6, 15.7], [-0.0, 5.39, 16.74], [1.8, 3.6, 17.26], [1.8, 5.39, 18.3], [-0.01, 5.53, 19.32], [1.7, 3.65, 19.98], [-0.04, 3.7, 21.05], [-0.37, 5.54, 21.92], [1.28, 3.69, 22.89], [-1.9, 1.97, 23.64], [-0.2, 5.57, 24.64], [-2.85, 3.53, 43.51], [-0.3, 0.6, 42.64], [1.81, 3.69, 42.33], [-0.07, 1.9, 41.72], [1.17, 2.78, 41.15], [-1.26, 5.39, 40.61], [0.63, 3.68, 39.94], [-0.31, 4.89, 39.42], [0.64, 6.1, 38.94], [-1.21, 4.36, 38.19], [-2.44, 3.42, 37.71], [-0.06, 0.77, 37.24], [-1.94, 2.49, 36.49], [-0.99, 1.27, 36.02], [1.66, 3.65, 35.54], [-0.07, 1.77, 34.79], [1.16, 2.71, 34.32], [-1.22, 5.36, 33.85], [0.66, 3.64, 33.09], [-0.28, 4.86, 32.62], [0.66, 6.08, 32.15], [-1.21, 4.36, 31.4], [-2.44, 3.42, 30.93], [-0.04, 0.79, 30.44], [-1.94, 2.48, 29.71], [-0.97, 1.29, 29.22], [1.73, 3.64, 28.72], [-0.07, 1.85, 28.0], [1.2, 2.71, 27.52], [-1.21, 5.3, 27.08], [0.74, 3.68, 26.28], [-0.58, 4.5, 25.82], [-1.69, 3.67, 25.0]], "relaxed_positions_A": [[-1.82, 3.6, 6.89], [1.78, 1.8, 7.84], [-0.02, 1.81, 8.78], [-1.81, 3.6, 9.51], [3.58, 3.6, 10.48], [-0.01, 1.8, 11.49], [-1.8, 3.6, 12.09], [1.8, 1.8, 13.1], [0.0, 1.8, 14.14], [-1.8, 3.6, 14.66], [0.0, 0.0, 15.7], [0.0, 1.8, 16.74], [-1.8, 3.6, 17.26], [1.8, 1.8, 18.3], [0.01, 1.69, 19.3], [-1.72, 3.6, 19.83], [-3.55, 3.63, 20.8], [-0.18, 1.79, 21.91], [-1.98, 3.58, 22.39], [1.49, 1.73, 23.47], [-0.19, 1.56, 24.49], [1.78, 3.6, 6.89], [1.78, 5.4, 7.84], [-0.02, 5.4, 8.78], [1.78, 3.6, 9.51], [-0.02, 3.6, 10.48], [-0.01, 5.4, 11.49], [1.8, 3.6, 12.09], [1.8, 5.39, 13.1], [0.0, 5.39, 14.14], [1.8, 3.6, 14.66], [0.0, 3.6, 15.7], [0.0, 5.39, 16.74], [1.8, 3.6, 17.26], [1.8, 5.39, 18.3], [-0.01, 5.51, 19.33], [1.7, 3.65, 19.98], [-0.05, 3.71, 21.05], [-0.38, 5.53, 21.92], [1.28, 3.7, 22.89], [-1.88, 1.97, 23.65], [-0.19, 5.57, 24.64], [-2.85, 3.54, 43.5], [-0.3, 0.61, 42.64], [1.81, 3.7, 42.32], [-0.06, 1.91, 41.71], [1.17, 2.79, 41.15], [-1.26, 5.4, 40.61], [0.63, 3.69, 39.94], [-0.3, 4.9, 39.41], [0.65, 6.11, 38.94], [-1.21, 4.37, 38.18], [-2.43, 3.43, 37.71], [-0.05, 0.78, 37.23], [-1.93, 2.5, 36.49], [-0.99, 1.28, 36.01], [1.66, 3.66, 35.54], [-0.06, 1.78, 34.79], [1.16, 2.72, 34.32], [-1.21, 5.37, 33.84], [0.66, 3.65, 33.09], [-0.28, 4.87, 32.62], [0.66, 6.09, 32.15], [-1.21, 4.37, 31.4], [-2.43, 3.43, 30.92], [-0.04, 0.8, 30.44], [-1.94, 2.49, 29.71], [-0.97, 1.3, 29.22], [1.73, 3.65, 28.73], [-0.07, 1.85, 28.0], [1.2, 2.72, 27.52], [-1.21, 5.31, 27.08], [0.74, 3.69, 26.28], [-0.58, 4.5, 25.82], [-1.69, 3.67, 25.01]], "largest_force_eV_per_A": 0.057}, "notes_on_the_results": {"warnings": ["Alone, the slab of SiO₂ has rearranged, moving an atom of O by 1.4 Å, much as in the joined cell. Its bare levels are that slab's, and the work is measured against it."]}, "run_times": ["structure search with the learned potential PET-MAD and D3 (75 atoms): 206 s on 16 vCPUs (AMD EPYC).", "r²SCAN+rVV10 potentials and edges of a bulk crystal in our DFT code, 2 runs (6 to 12 atoms): 4 s each on 16 vCPUs (AMD EPYC).", "HSE06 band edges of a bulk crystal in our DFT code, 2 runs (6 to 12 atoms): 6 to 8 s each on 16 vCPUs (AMD EPYC).", "r²SCAN+rVV10 relaxation of a slab in our DFT code, 5 runs (33 to 75 atoms): 33 to 72 s each on 16 vCPUs (AMD EPYC, Intel Xeon).", "r²SCAN+rVV10 single point of a slab in our DFT code, 5 runs (33 to 75 atoms): 8 to 32 s each on 16 vCPUs (AMD EPYC, Intel Xeon)."]}